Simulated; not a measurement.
{"material": "P6₃/mmc Dy(0001) on P-1 In₄Sn₃O₁₂(01-1)", "family": "metals on semiconductors and insulators", "design": {"substrate": "In4Sn3O12", "film": "Dy", "fit": 1}, "method": "One abrupt interface between two stoichiometric slabs in vacuum, at 0 K, with the film strained to the substrate. Indices are on the axes of each space group's standard setting. Each crystal was relaxed beforehand in r²SCAN+rVV10 in VASP. The learned potential PET-MAD ranked its faces and endings, and with D3 chose the arrangement, and but for magnetic metals and some other magnets set the film's thinning and inner displacements and each slab's far face, which DFT holds as they are. r²SCAN+rVV10 in our DFT code (PAW, 480 eV, dipole correction) relaxed up to 6 Å on each side of the interface, and the same atoms of each slab alone, for up to three pairs of endings. The values are those of the pair with the highest work of separation less the cost of its two cuts, which is the potential's less what the bare slabs gain in DFT. Band edges are those of the unstrained bulk crystals in HSE06, plus any spin–orbit shift from r²SCAN in VASP, lined up by the atoms' potentials in each slab's middle, and followed to the interface along any field there.", "check_against_measurements": {"summary": "The barriers were compared with published measurements on 249 pairs, whatever face was measured and with a pair's two barriers related by its measured gap, and were 0.45 eV off for electrons and 0.53 for holes (root mean square), with the largest misses on wide gaps. Their differences between two substrates under one metal beat predicting none, though for electrons only narrowly without the gaps of over 5 eV, but those between two metals on one substrate didn't: they were 0.44 eV off against 0.38, though 70% of those measured at 0.2 eV or more had the right sign. The works were compared with those of 62 pairs, mostly from liquid drops on ceramics or glass and then raised by 28% (the median by which the solid metals' calculated surface energies exceed their liquids' measured surface tensions), and were 0.76 J/m² too high on average, most of all on nitrides, SiC and diamond, and their differences were worse than predicting none (1.04 against 0.54 J/m²). The dipole is unchecked. Where two metals' barriers were calculated to differ by 0.65 eV or more, the measured difference was typically a third of that, so a ranking of metals is the calculation's, and may not hold in real contacts. The 25 electron barriers that were calculated at 0.6 eV or less, with 1.5 eV or more for holes, were 0.5 eV too low on average. About a fifth of the library was added after this comparison: most of its magnets, ordered alloys and semimetals, every crystal of over 24 atoms, and those with Pr, Nd or a noble gas. Eleven electron barriers with those metals, seven of them Cr's, were then 0.77 eV off, or 0.43 without Cr on BN, which was 2.2 eV too low. Three more were stopped unfinished.", "properties": {"electron barrier": {"bar": "missed, with an error in a change of substrate of 0.63 eV, against a bar of 0.40 and 1.31 for predicting no change", "least_change_taken_as_resolved": "0.65 eV"}, "hole barrier": {"bar": "missed, with an error in a change of substrate of 0.80 eV, against a bar of 0.40 and 1.71 for predicting no change", "least_change_taken_as_resolved": "0.8 eV"}}, "failed": {"a barrier's change between two metals on one substrate": "an error of 0.44 eV, against a bar of 0.40 and 0.38 for predicting no change", "work of separation": "an error in a change of 1.04 J/m², against a bar of 0.45 and 0.54 for predicting no change"}}, "known_limit": "Against measurements of liquid metals on crystals with a gap, this method's works of separation did worse than predicting no change. They are those of ideal, clean faces, and can be many times the measured ones, above all on diamond, SiC and nitrides. Where our DFT code holds a lanthanide's 4f shell in the core, it uses pslibrary's PAW files with an added f projector. That projector was set by agreement with VASP, so a repeat in VASP isn't wholly independent.", "warnings": ["The 4f electrons of Dy are held in the core, as for a trivalent atom, by pslibrary's PAW files with an added f projector that was set by agreement with VASP.", "Only those faces of In₄Sn₃O₁₂ that have small cells were tried, so it may have one of lower energy.", "In₄Sn₃O₁₂ is an ordered cell, which stands for a crystal whose mixed atoms are usually disordered.", "Nothing tests how far the two crystals would react in time, or whether this interface could be grown. Other faces, endings or oxygen contents can give very different values."], "caution": "Some of these results are doubtful; see the notes after them.", "substrate": {"formula": "In4Sn3O12", "space_group": "P-1", "lattice_lengths_A": [6.178, 6.266, 12.492], "face": "(01-1)", "cells_in_the_ending": 1, "outer_planes_before_relaxing": "O₄, O₂ at 0.6 Å, InSn₃ at 0.9 Å, In₃O at 1.2 Å", "on_the_relaxed_bare_face": "each element's outermost atom lies at a depth of 0.0 Å for O, 0.8 Å for In and 1.0 Å for Sn", "hse06_gap_eV": 2.78, "r2scan_rvv10_gap_without_spin_orbit_coupling_eV": 1.78, "spin_orbit_coupling_included": true, "bare_ionisation_energy_eV": 8.23, "bare_electron_affinity_eV": 5.45}, "film": {"formula": "Dy", "space_group": "P6_3/mmc", "lattice_lengths_A": [3.62, 3.62, 5.563], "face": "(0001)", "cells_in_the_ending": 1, "outer_planes_before_relaxing": "Dy, Dy at 2.8 Å", "note": "The lattice lengths are the unstrained crystal's, and the bare levels the strained film's.", "bare_work_function_eV": 3.37}, "fit": "7 cells of Dy(0001) on 1 of In₄Sn₃O₁₂(01-1), with [1-100] along [100], in 78.2 Å² and 187 atoms; the film is strained by −0.1% and −1.5% in the plane and +0.7% along its normal", "values": {"electron_barrier_eV": -0.52, "hole_barrier_eV": 3.3, "work_of_separation_J_per_m2": 3.94, "shortest_distance_across_A": 2.13, "interface_dipole_eV": -1.56}, "standard_errors": {"electron_barrier_eV": 0.52, "hole_barrier_eV": 0.52, "interface_dipole_eV": 0.52}, "definitions": {"electron_barrier_eV": "The substrate's conduction edge less the Fermi level.", "hole_barrier_eV": "The Fermi level less the substrate's valence edge.", "work_of_separation_J_per_m2": "The energy to part the interface into two relaxed slabs, with the film still strained.", "shortest_distance_across_A": "The shortest distance between an atom of the substrate and one of the film.", "interface_dipole_eV": "How far joining raises the film's levels against the substrate's, from where a common vacuum level puts them.", "standard_errors": "Rough allowances for tied endings, a field in a slab, charge in r²SCAN's bands or a semimetal's gap on the k-mesh. They aren't statistical, and leave out the method's own error."}, "search": ["the learned potential PET-MAD, with D3's dispersion, relaxed 32 placings of 2 pairs of endings, and has a work of separation of 3.97 J/m² for this one", "In₄Sn₃O₁₂ ends, before relaxing and in one cell of its face, in O₄, O₂ at 0.6 Å, InSn₃ at 0.9 Å, In₃O at 1.2 Å", "Dy ends, before relaxing and in one cell of its face, in Dy, Dy at 2.8 Å", "the potential has no spin, and was given Y in place of Dy"], "other_endings": ["in the same DFT with In₄Sn₃O₁₂ ending in O₂, O₃ at 0.4 Å, In₃O at 0.9 Å, InSn₃ at 1.2 Å, which ranks 0.26 J/m² behind: electron barrier −0.70 eV, hole barrier 3.48 eV, dipole −1.28 eV and work of separation 3.70 J/m², with a bare ionisation energy of 8.14 eV for In₄Sn₃O₁₂ and Dy–O nearest across (its joined cell's furthest atom, of O, moved 2.23 Å; less sure, for charge in r²SCAN's own bands, a negative barrier, a rearranged joined cell and the start of a reaction or of mixing)"], "bonding": "shortest distance across 2.13 Å (Dy–O, the film's atom first); contacts within 1.17 times their covalent radii and 0.7 Å of both atoms' shortest: Dy–O 15.4 per nm² at 2.13–2.33 Å, Dy–In 1.3 per nm² at 3.70 Å, Dy–Sn 2.6 per nm² at 3.70–3.81 Å", "structure": {"cell_A": [[6.178, 0.0, 0.0], [-3.084, 12.652, 0.0], [0.0, 0.0, 50.4]], "symbols": "O O O O O O In Sn Sn Sn In In In O O O O O O O O O O O O In In In Sn Sn Sn In O O O O O O O O O O O O In Sn Sn Sn In In In O O O O O O O O O O O O In In In Sn Sn Sn In O O O O O O O O O O O O In Sn Sn Sn In In In O O O O O O O O O O O O In In In Sn Sn Sn In O O O O O O O O O O O O In Sn Sn Sn In In In O O O O O O O O O O O O In In In Sn Sn Sn In O O O O O O Dy Dy Dy Dy Dy Dy Dy Dy Dy Dy Dy Dy Dy Dy Dy Dy Dy Dy Dy Dy Dy Dy Dy Dy Dy Dy Dy Dy Dy Dy Dy Dy Dy Dy Dy", "substrate_atoms": 152, "positions_from_the_learned_potential_A": [[-0.54, 9.84, 7.15], [2.55, 8.16, 7.34], [2.65, 11.39, 7.57], [-0.32, 6.12, 7.39], [-0.23, 3.13, 7.61], [2.62, 4.43, 7.65], [-1.49, 8.03, 7.94], [-1.58, 11.31, 8.17], [4.68, 4.65, 8.15], [1.66, 2.68, 8.18], [1.66, 6.46, 8.2], [5.01, 0.62, 8.27], [1.42, 9.78, 8.22], [1.01, 0.75, 8.03], [3.59, 2.14, 8.62], [0.28, 11.83, 8.8], [3.77, 6.38, 8.99], [-2.11, 9.63, 9.23], [0.41, 8.1, 9.2], [4.87, 4.27, 10.13], [1.38, 2.7, 10.19], [1.46, 5.96, 10.37], [5.05, 0.69, 10.43], [1.71, 10.18, 10.5], [-1.81, 11.83, 10.67], [3.82, 2.56, 10.85], [0.4, 11.73, 10.96], [3.54, 6.0, 11.09], [3.61, 9.85, 11.15], [0.72, 7.9, 11.2], [0.68, 1.05, 11.29], [0.52, 4.42, 11.38], [2.8, 7.98, 11.51], [-0.61, 9.43, 11.71], [-0.72, 6.42, 11.86], [2.7, 1.1, 11.91], [2.88, 4.14, 12.03], [-0.46, 2.64, 12.13], [0.62, 11.61, 13.08], [3.42, 10.1, 13.17], [0.54, 0.47, 13.29], [0.84, 7.83, 13.35], [0.72, 4.87, 13.52], [3.47, 6.27, 13.75], [-0.4, 9.86, 13.84], [2.54, 0.57, 13.95], [-0.62, 6.39, 13.98], [2.65, 4.39, 14.06], [2.73, 8.27, 14.15], [-0.27, 2.49, 14.21], [2.48, 11.67, 14.31], [1.9, 2.48, 14.39], [4.56, 4.04, 14.67], [4.38, 0.96, 14.72], [-1.37, 8.28, 14.8], [-1.15, 11.54, 15.02], [1.44, 9.92, 15.12], [-0.31, 6.17, 15.98], [2.28, 4.56, 16.08], [2.5, 7.82, 16.31], [-0.16, 2.48, 16.39], [2.75, 12.05, 16.43], [2.31, 0.96, 16.72], [4.83, 4.43, 16.79], [4.49, 0.95, 16.9], [-1.59, 7.83, 16.96], [-1.52, 11.71, 17.04], [1.75, 9.7, 17.13], [1.67, 2.87, 17.15], [1.53, 6.24, 17.26], [-2.34, 9.83, 17.35], [0.42, 11.22, 17.58], [0.3, 8.26, 17.76], [3.68, 2.97, 17.82], [3.89, 5.99, 17.93], [0.52, 4.49, 18.03], [4.71, 0.8, 18.98], [-1.75, 11.94, 19.08], [1.55, 2.31, 19.19], [1.85, 9.67, 19.25], [1.73, 6.72, 19.42], [-1.7, 8.11, 19.65], [0.61, 11.7, 19.75], [3.56, 2.41, 19.85], [0.39, 8.24, 19.88], [3.66, 6.23, 19.96], [-2.44, 10.11, 20.05], [0.74, 4.33, 20.11], [0.39, 0.86, 20.22], [2.91, 4.32, 20.29], [-0.6, 5.89, 20.57], [5.39, 2.8, 20.62], [-0.36, 10.12, 20.7], [2.94, 0.73, 20.93], [2.45, 11.76, 21.02], [0.7, 8.02, 21.88], [3.29, 6.4, 21.98], [3.52, 9.66, 22.21], [0.85, 4.32, 22.29], [0.67, 1.24, 22.34], [3.33, 2.81, 22.62], [-0.33, 6.27, 22.69], [-0.68, 2.8, 22.8], [-0.58, 9.67, 22.86], [2.58, 0.9, 22.95], [2.76, 11.54, 23.03], [2.68, 4.72, 23.06], [2.54, 8.08, 23.16], [-1.33, 11.67, 23.26], [4.51, 0.41, 23.49], [1.31, 10.11, 23.66], [4.69, 4.82, 23.72], [-1.28, 7.83, 23.83], [1.53, 6.33, 23.93], [-0.49, 2.7, 24.93], [2.35, 1.14, 24.99], [2.56, 4.14, 25.16], [2.89, 11.49, 25.13], [2.75, 8.54, 25.37], [-0.64, 9.88, 25.66], [4.69, 0.94, 25.59], [4.56, 4.27, 25.84], [1.45, 10.05, 25.73], [-1.5, 8.0, 25.83], [-1.35, 11.89, 25.7], [1.73, 6.12, 26.02], [1.4, 2.7, 26.14], [3.87, 6.18, 26.13], [0.35, 7.62, 26.48], [0.27, 4.57, 26.72], [0.74, 11.91, 26.48], [3.83, 2.48, 26.91], [0.23, 1.07, 26.91], [1.79, 9.73, 27.79], [-1.78, 8.09, 28.07], [-1.56, 11.62, 27.82], [1.76, 6.4, 28.35], [1.59, 2.74, 28.5], [4.14, 4.67, 28.21], [0.47, 8.15, 28.55], [0.39, 4.6, 28.95], [0.59, 11.54, 28.53], [3.66, 2.76, 28.94], [0.84, 0.7, 28.77], [3.64, 6.38, 29.16], [3.69, 10.0, 28.74], [2.81, 0.55, 29.54], [0.53, 1.06, 30.84], [2.49, 11.93, 29.39], [0.6, 7.89, 30.81], [-0.35, 9.96, 29.5], [3.45, 9.78, 30.91], [-0.49, 6.27, 43.25], [4.68, 4.47, 40.49], [-0.48, 6.28, 37.61], [4.67, 4.46, 34.71], [-0.48, 6.25, 31.78], [-0.48, 9.88, 43.25], [-1.49, 8.08, 40.49], [-0.48, 9.9, 37.61], [-1.51, 8.04, 34.76], [-0.58, 9.7, 31.62], [2.6, 8.08, 43.25], [1.59, 6.28, 40.49], [2.61, 8.09, 37.61], [1.59, 6.25, 34.75], [2.51, 8.06, 31.84], [2.6, 0.85, 43.25], [-1.49, 11.7, 40.49], [2.6, 0.86, 37.61], [-1.49, 11.71, 34.71], [2.57, 0.92, 31.73], [2.61, 11.69, 43.25], [1.6, 9.89, 40.49], [2.61, 11.71, 37.61], [1.56, 9.91, 34.76], [2.69, 11.76, 31.6], [2.6, 4.46, 43.25], [1.59, 2.66, 40.49], [2.61, 4.48, 37.61], [1.6, 2.7, 34.71], [2.61, 4.47, 31.95], [-0.49, 2.65, 43.25], [4.68, 0.85, 40.49], [-0.48, 2.67, 37.61], [4.7, 0.89, 34.71], [-0.47, 2.74, 31.77]], "relaxed_positions_A": [[-0.54, 9.84, 7.15], [2.55, 8.16, 7.34], [2.65, 11.39, 7.57], [-0.32, 6.12, 7.39], [-0.23, 3.13, 7.61], [2.62, 4.43, 7.65], [-1.49, 8.03, 7.94], [-1.58, 11.31, 8.17], [4.68, 4.65, 8.15], [1.66, 2.68, 8.18], [1.66, 6.46, 8.2], [5.01, 0.62, 8.27], [1.42, 9.78, 8.22], [1.01, 0.75, 8.03], [3.59, 2.14, 8.62], [0.28, 11.83, 8.8], [3.77, 6.38, 8.99], [-2.11, 9.63, 9.23], [0.41, 8.1, 9.2], [4.87, 4.27, 10.13], [1.38, 2.7, 10.19], [1.46, 5.96, 10.37], [5.05, 0.69, 10.43], [1.71, 10.18, 10.5], [-1.81, 11.83, 10.67], [3.82, 2.56, 10.85], [0.4, 11.73, 10.96], [3.54, 6.0, 11.09], [3.61, 9.85, 11.15], [0.72, 7.9, 11.2], [0.68, 1.05, 11.29], [0.52, 4.42, 11.38], [2.8, 7.98, 11.51], [-0.61, 9.43, 11.71], [-0.72, 6.42, 11.86], [2.7, 1.1, 11.91], [2.88, 4.14, 12.03], [-0.46, 2.64, 12.13], [0.62, 11.61, 13.08], [3.42, 10.1, 13.17], [0.54, 0.47, 13.29], [0.84, 7.83, 13.35], [0.72, 4.87, 13.52], [3.47, 6.27, 13.75], [-0.4, 9.86, 13.84], [2.54, 0.57, 13.95], [-0.62, 6.39, 13.98], [2.65, 4.39, 14.06], [2.73, 8.27, 14.15], [-0.27, 2.49, 14.21], [2.48, 11.67, 14.31], [1.9, 2.48, 14.39], [4.56, 4.04, 14.67], [4.38, 0.96, 14.72], [-1.37, 8.28, 14.8], [-1.15, 11.54, 15.02], [1.44, 9.92, 15.12], [-0.31, 6.17, 15.98], [2.28, 4.56, 16.08], [2.5, 7.82, 16.31], [-0.16, 2.48, 16.39], [2.75, 12.05, 16.43], [2.31, 0.96, 16.72], [4.83, 4.43, 16.79], [4.49, 0.95, 16.9], [-1.59, 7.83, 16.96], [-1.52, 11.71, 17.04], [1.75, 9.7, 17.13], [1.67, 2.87, 17.15], [1.53, 6.24, 17.26], [-2.34, 9.83, 17.35], [0.42, 11.22, 17.58], [0.3, 8.26, 17.76], [3.68, 2.97, 17.82], [3.89, 5.99, 17.93], [0.52, 4.49, 18.03], [4.71, 0.8, 18.98], [-1.75, 11.94, 19.08], [1.55, 2.31, 19.19], [1.85, 9.67, 19.25], [1.73, 6.72, 19.42], [-1.7, 8.11, 19.65], [0.61, 11.7, 19.75], [3.56, 2.41, 19.85], [0.39, 8.24, 19.88], [3.66, 6.23, 19.96], [-2.44, 10.11, 20.05], [0.74, 4.33, 20.11], [0.39, 0.86, 20.22], [2.91, 4.32, 20.29], [-0.6, 5.89, 20.57], [5.39, 2.8, 20.62], [-0.36, 10.12, 20.7], [2.94, 0.73, 20.93], [2.45, 11.76, 21.02], [0.7, 8.02, 21.88], [3.29, 6.4, 21.98], [3.52, 9.66, 22.21], [0.85, 4.32, 22.29], [0.67, 1.24, 22.34], [3.33, 2.81, 22.62], [-0.33, 6.27, 22.69], [-0.68, 2.8, 22.8], [-0.58, 9.67, 22.86], [2.58, 0.9, 22.95], [2.76, 11.54, 23.03], [2.68, 4.72, 23.06], [2.54, 8.08, 23.16], [-1.33, 11.67, 23.26], [4.51, 0.41, 23.49], [1.31, 10.11, 23.66], [4.69, 4.82, 23.72], [-1.28, 7.83, 23.83], [1.53, 6.33, 23.93], [-0.47, 2.72, 24.92], [2.32, 1.13, 24.96], [2.55, 4.15, 25.14], [2.88, 11.5, 25.12], [2.76, 8.57, 25.34], [-0.65, 9.9, 25.61], [4.73, 0.92, 25.6], [4.55, 4.26, 25.88], [1.44, 10.05, 25.74], [-1.5, 8.03, 25.83], [-1.37, 11.92, 25.75], [1.75, 6.12, 26.05], [1.44, 2.7, 26.17], [3.9, 6.2, 26.05], [0.38, 7.66, 26.45], [0.28, 4.56, 26.77], [0.73, 11.92, 26.5], [3.81, 2.42, 26.84], [0.28, 1.06, 26.91], [1.75, 9.73, 27.8], [-1.8, 8.13, 27.99], [-1.57, 11.62, 27.85], [1.84, 6.43, 28.34], [1.66, 2.7, 28.51], [3.88, 4.61, 28.01], [0.46, 8.11, 28.56], [0.54, 4.63, 28.98], [0.56, 11.54, 28.56], [3.77, 2.74, 28.91], [0.82, 0.72, 28.81], [3.76, 6.31, 29.11], [3.66, 10.0, 28.75], [2.75, 0.47, 29.66], [0.46, 1.03, 30.89], [2.47, 11.91, 29.41], [0.65, 7.88, 30.81], [-0.36, 9.92, 29.53], [3.4, 9.75, 30.89], [-0.55, 6.22, 43.11], [4.62, 4.41, 40.35], [-0.54, 6.23, 37.47], [4.59, 4.44, 34.71], [-0.53, 6.24, 31.66], [-0.54, 9.83, 43.11], [-1.55, 8.03, 40.35], [-0.54, 9.84, 37.47], [-1.53, 8.01, 34.68], [-0.61, 9.66, 31.62], [2.54, 8.02, 43.11], [1.53, 6.22, 40.35], [2.55, 8.04, 37.47], [1.48, 6.25, 34.75], [2.5, 8.07, 31.93], [2.54, 0.79, 43.11], [-1.55, 11.64, 40.35], [2.54, 0.81, 37.47], [-1.53, 11.62, 34.64], [2.49, 0.88, 31.78], [2.55, 11.64, 43.11], [1.54, 9.84, 40.35], [2.55, 11.65, 37.47], [1.54, 9.91, 34.74], [2.65, 11.73, 31.61], [2.54, 4.41, 43.11], [1.53, 2.61, 40.35], [2.55, 4.42, 37.47], [1.47, 2.63, 34.69], [2.55, 4.46, 32.08], [-0.55, 2.6, 43.11], [4.62, 0.8, 40.35], [-0.54, 2.61, 37.47], [4.64, 0.85, 34.7], [-0.56, 2.77, 31.67]], "largest_force_eV_per_A": 0.075}, "notes_on_the_results": {"warnings": ["The Fermi level has reached r²SCAN's own conduction band, whose carriers hold it back, so the barriers are less sure. The edges are read just behind the relaxed atoms.", "A negative barrier's size isn't reliable, since the edges were corrected after the charge had settled, and the k-mesh misses the band's extremum. It means that there is little or no barrier, and that the other is about the gap.", "The joined cell has rearranged, moving an atom of O in In₄Sn₃O₁₂ by 2.2 Å, and another search could end elsewhere.", "The crystals have begun to react or mix, and the values include that. These atoms have lost at least half of their shortest bonds to their own crystal, and are bonded to the other: 2 O of In₄Sn₃O₁₂ (from Sn to Dy) and 1 O of In₄Sn₃O₁₂ (from In to Dy)."]}, "run_times": ["structure search with the learned potential PET-MAD and D3 (187 atoms): 860 s on 16 vCPUs (Intel Xeon).", "r²SCAN+rVV10 potentials and edges of a bulk crystal in our DFT code (38 atoms): 14 s on 16 vCPUs (AMD EPYC).", "HSE06 band edges of a bulk crystal in our DFT code (38 atoms): 17 s on 60 vCPUs (AMD EPYC).", "r²SCAN+rVV10 relaxation of a slab in our DFT code, 5 runs (35 to 187 atoms): 78 to 1,471 s each on 16 vCPUs (AMD EPYC, Intel Xeon).", "r²SCAN+rVV10 single point of a slab in our DFT code, 4 runs (152 to 187 atoms): 192 to 503 s each on 60 vCPUs (AMD EPYC, Intel Xeon).", "r²SCAN+rVV10 single point of a slab in our DFT code (35 atoms): 125 s on 16 vCPUs (Intel Xeon)."]}